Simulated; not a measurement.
{"series": "Adsorption of compounds of Ti on amorphous HfO₂ with 6.7 OH per nm²", "what_changes": "the ligands", "about": "These values are gathered from the members' own records, and the series may have further members that aren't given here. A pair of members is compared in the methods that have both. The methods disagree on it if two put it in opposite orders, each by more than any stated margin, and it's otherwise too close to tell if one is within that margin. Signs are counted likewise. A percentage is null where the mean size is within the margin. Agreement between methods doesn't show that they're right.", "quantities": [{"quantity": "adsorption energy, in eV", "methods_and_checks": ["Plane-wave PAW DFT, with one adsorbate in a periodic slab's cell. A learned potential proposed the poses, r²SCAN+rVV10 relaxed the best, and the other functionals took its lowest structure, which they relaxed again on metals and left as it was elsewhere, so another form may be lower in them. Each value is for the lowest structure found in which the adsorbate stays whole, counted from the clean slab and the free adsorbate, and is negative for binding. A member that reacted in every start, or in effect in its lowest structure, is missing. Reactions weren't searched for and no barrier was calculated, so a member with no remark on a lower product may be only metastable too. Members can also differ in their cell, as each one's coverage shows, and unlike surfaces in their slab's thickness and in how fully they're ended."], "members": [{"member": "TiF4", "note": "0.8 per nm²; Ti bonded to the surface's O at 1.98 Å, hydrogen-bonded, with 1 Ti–F bond much stretched, with 1 Hf–O bond of the slab opened; its class is unchecked against measurements; its own record has a doubt", "r²SCAN+rVV10": -2.52, "rev-vdW-DF2": -1.99, "RPBE-D3": -1.6, "HSE06-D3": -2.45, "ωB97M-V": -2.51}, {"member": "TiCl4", "note": "0.8 per nm²; Ti bonded to the surface's O at 1.71 Å, hydrogen-bonded, with 1 O–H bond of the slab opened, reaching below the outermost atoms; its class is unchecked against measurements", "r²SCAN+rVV10": -2.26, "rev-vdW-DF2": -1.87, "RPBE-D3": -1.85, "HSE06-D3": -2.45, "ωB97M-V": -2.45}, {"member": "TiI4", "note": "0.8 per nm²; Ti bonded to the surface's O at 2.03 Å, hydrogen-bonded; its class is unchecked against measurements", "r²SCAN+rVV10": -2.18, "rev-vdW-DF2": -1.69, "RPBE-D3": -1.76, "HSE06-D3": -2.72, "ωB97M-V": -2.45}, {"member": "Ti(OMe)4", "note": "0.8 per nm²; Ti bonded to the surface's O at 2.02 Å, with 3 Hf–O bonds of the slab opened, reaching below the outermost atoms; counted from the monomer, though its vapour can be largely dimers; its class is unchecked against measurements", "r²SCAN+rVV10": -2.57, "rev-vdW-DF2": -1.98, "RPBE-D3": -1.72, "HSE06-D3": -2.5, "ωB97M-V": -2.55}, {"member": "Ti(OiPr)4", "note": "0.4 per nm²; O bonded to the surface's Hf at 2.17 Å, hydrogen-bonded, reaching below the outermost atoms; its class is unchecked against measurements", "r²SCAN+rVV10": -2.56, "rev-vdW-DF2": -1.99, "RPBE-D3": -1.88, "HSE06-D3": -2.6, "ωB97M-V": -2.64}], "agreement": {"margin": 0.05, "all methods": {"on_each_member's_sign": {"agree": 5, "disagree": 0}, "on_each_pair's_order": {"agree": 0, "disagree": 6, "too_close_to_tell": 4}}, "rev-vdW-DF2 against r²SCAN+rVV10": {"on_each_member's_sign": {"agree": 5, "disagree": 0}, "on_each_pair's_order": {"agree": 7, "disagree": 0, "too_close_to_tell": 3}, "mean_difference": 0.514, "mean_absolute_difference_as_percent_of_the_mean_size": 21.3, "mean_absolute_difference_in_changes_between_members_as_percent_of_their_mean_size": 44.4}, "RPBE-D3 against r²SCAN+rVV10": {"on_each_member's_sign": {"agree": 5, "disagree": 0}, "on_each_pair's_order": {"agree": 2, "disagree": 3, "too_close_to_tell": 5}, "mean_difference": 0.656, "mean_absolute_difference_as_percent_of_the_mean_size": 27.1, "mean_absolute_difference_in_changes_between_members_as_percent_of_their_mean_size": 134.3}, "HSE06-D3 against r²SCAN+rVV10": {"on_each_member's_sign": {"agree": 5, "disagree": 0}, "on_each_pair's_order": {"agree": 1, "disagree": 4, "too_close_to_tell": 5}, "mean_difference": -0.126, "mean_absolute_difference_as_percent_of_the_mean_size": 7.5, "mean_absolute_difference_in_changes_between_members_as_percent_of_their_mean_size": 137.0}, "ωB97M-V against r²SCAN+rVV10": {"on_each_member's_sign": {"agree": 5, "disagree": 0}, "on_each_pair's_order": {"agree": 6, "disagree": 0, "too_close_to_tell": 4}, "mean_difference": -0.102, "mean_absolute_difference_as_percent_of_the_mean_size": 4.7, "mean_absolute_difference_in_changes_between_members_as_percent_of_their_mean_size": 72.2}}}]}